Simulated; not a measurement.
{"formula": "La5In2Se2", "space_group": "Cmce", "property": "plasma frequency and Fermi velocity", "method": {"name": "r²SCAN+rVV10", "program": "The DFT code and BoltzTraP2 26.3.1", "known_error": "In our tests on 28 metals, its plasma frequencies missed the measured ones by 13% in the median and were mostly too high, most of all in the magnets Fe and FeSn, at 1.7 and 2.6 times the measured."}, "notes": ["BoltzTraP2 interpolated the bands from 1212 irreducible k-points. The sums over the Fermi surface are at 300 K, without spin–orbit coupling. The plasma frequency is Drude's, unscreened. All electrons are taken to have one mean free path λ, which isn't calculated. Correlations that make electrons heavier are left out."], "values": {"plasma_frequency_eV": 1.87, "rms_fermi_velocity_1e5_m_per_s": 2.2, "resistivity_times_mean_free_path_1e-16_ohm_m2": 33.8, "lowest_plasma_frequency_eV": 1.76, "highest_plasma_frequency_eV": 2.01, "resistivity_times_mean_free_path_along_best_axis_1e-16_ohm_m2": 29.9, "resistivity_times_mean_free_path_along_worst_axis_1e-16_ohm_m2": 37.2}, "structure": {"cell": {"a": 15.685, "b": 8.239, "c": 8.369}, "sites": [["La", "4a", 0, 0, 0], ["La", "16g", 0.1491, 0.1732, 0.338], ["In", "8f", 0, 0.1233, 0.6222], ["Se", "8d", 0.1944, 0, 0]], "relaxed_in": "r²SCAN+rVV10", "starting_structure": "a guess, made by putting other elements into a known structure and scaling its cell"}, "ground_state": {"method": "r²SCAN+rVV10", "program": "dft", "energy_above_hull_meV_per_atom": 85, "magnetic_order": "none"}, "notes_on_the_results": {"notes": ["The plasma frequency is 2.01 eV along c, 1.81 along b and 1.76 along a, with a root mean square of 1.87. On their own k-mesh, these sums have 0.82 states per eV and atom at the Fermi level.", "The resistivity times λ is 29.9 × 10⁻¹⁶ Ω m² along c, 35.1 along b and 37.2 along a, with a harmonic mean of 33.8."]}, "run_times": {"this_property": ["r²SCAN+rVV10 single point with band energies, 9 runs (18 atoms, 90 k-points): from 19 s (bands at 36 k-points) to 4.5 min (bands at 1,212 k-points) on 16 vCPUs, summing to 12 min.", "BoltzTraP2, band interpolation and Boltzmann transport, 5 runs (18 atoms, 10 bands): from 2 s (36 irreducible k-points) to 12 s (1,212 irreducible k-points) on 4 vCPUs (AMD EPYC), summing to 23 s.", "Together these used 3.3 vCPU-hours."]}}